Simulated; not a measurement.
{"formula": "Ni2IrTe6", "space_group": "P-31m", "property": "plasma frequency and Fermi velocity", "method": {"name": "r²SCAN+rVV10", "program": "The DFT code and BoltzTraP2 26.3.1", "known_error": "In our tests on 28 metals, its plasma frequencies missed the measured ones by 13% in the median and were mostly too high, most of all in the magnets Fe and FeSn, at 1.7 and 2.6 times the measured."}, "notes": ["BoltzTraP2 interpolated the bands from 880 irreducible k-points. The sums over the Fermi surface are at 300 K, without spin–orbit coupling. The plasma frequency is Drude's, unscreened. All electrons are taken to have one mean free path λ, which isn't calculated. Correlations that make electrons heavier are left out."], "values": {"plasma_frequency_eV": 4.08, "rms_fermi_velocity_1e5_m_per_s": 6.61, "resistivity_times_mean_free_path_1e-16_ohm_m2": 21.2, "lowest_plasma_frequency_eV": 3.43, "highest_plasma_frequency_eV": 4.37, "resistivity_times_mean_free_path_along_best_axis_1e-16_ohm_m2": 19.0, "resistivity_times_mean_free_path_along_worst_axis_1e-16_ohm_m2": 27.7}, "structure": {"cell": {"a": 6.76, "c": 5.331}, "sites": [["Ni", "2c", "1/3", "2/3", 0], ["Ir", "1a", 0, 0, 0], ["Te", "6k", 0.3402, 0, 0.2436]], "relaxed_in": "r²SCAN+rVV10", "starting_structure": "a guess, made by putting other elements into another crystal's structure, and relaxing or resizing it with learned potentials"}, "ground_state": {"method": "r²SCAN+rVV10", "program": "dft", "energy_above_hull_meV_per_atom": 2, "magnetic_order": "none"}, "notes_on_the_results": {"notes": ["The plasma frequency is 4.37 eV in the ab plane and 3.43 along c, with a root mean square of 4.08. On their own k-mesh, these sums have 0.34 states per eV and atom at the Fermi level.", "The resistivity times λ is 19.0 × 10⁻¹⁶ Ω m² in the ab plane and 27.7 along c, with a harmonic mean of 21.2."]}, "run_times": {"this_property": ["r²SCAN+rVV10 single point with band energies, 7 runs (9 atoms, 288 k-points): from 8 s (bands at 56 k-points) to 23 s (bands at 320 k-points) on 16 vCPUs (AMD EPYC), summing to 2.0 min.", "BoltzTraP2, band interpolation and Boltzmann transport, 4 runs (9 atoms, 5 bands): from 6 s (56 irreducible k-points) to 9 s (880 irreducible k-points) on 4 vCPUs (AMD EPYC), summing to 29 s.", "Together these used 34 vCPU-minutes."]}}